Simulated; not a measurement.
{"formula": "ScCuIn", "space_group": "P-6m2", "property": "Bader charges", "method": {"name": "r²SCAN, with Bader's analysis of the density", "program": "our DFT code", "known_error": "In our tests on over 100 crystals, our DFT code's and VASP's mean charges of an element differed by 0.01 e in the median, and by about 0.3 e at most, in perchlorates, where our DFT code's match a calculation with all the electrons."}, "notes": ["A Bader charge is not an oxidation state: in a salt it's usually smaller, and in an alloy it also counts how the atoms share the space.", "Our own script averages the atoms' charges, and gives any maximum of the density on a bond between two like atoms of a non-metal or metalloid to those atoms.", "Electrons between the atoms, as in an electride, count as an atom's unless the density has a maximum there."], "structure": {"cell": {"a": 4.481, "c": 3.271}, "sites": [["Sc", "1a", 0, 0, 0], ["Cu", "1d", "1/3", "2/3", 0.5], ["In", "1f", "2/3", "1/3", 0.5]], "relaxed_in": "r²SCAN", "starting_structure": "a guess, made by putting other elements into a known structure and scaling its cell"}, "values": {"mean_charges_e": {"Sc": 1.52, "Cu": -0.74, "In": -0.78}, "mean_basin_volumes_Å3": {"Sc": 12.3, "Cu": 19.4, "In": 25.2}}, "ground_state": {"method": "r²SCAN", "program": "our DFT code", "energy_above_hull_meV_per_atom": 68, "magnetic_order": "none"}, "notes_on_the_results": {"notes": ["The remaining notes are on the crystal's structure and ground state.", "The crystal lies 68 meV per atom above another structure of this formula, one built by analogy with a form of YCuIn, in space group P-62m."]}, "run_times": {"this_property": ["Our DFT code, r²SCAN single point with Bader charges (3 atoms, 4,500 k-points): 30 s on 4 vCPUs (Intel Xeon)."]}}